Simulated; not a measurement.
{"reaction": "SnCl4 + SiF4 → SnCl3F + SiClF3", "what": "Exchange of ligands in the gas: Cl on Sn changes places with F on the Si of SiF4.", "about": "One reaction of two uncharged molecules in the gas. The first is a precursor for atomic layer or chemical vapour deposition, a fragment of one or the product of its earlier exchanges, and the other a co-reactant, etchant, by-product or radical that it may meet. Such reactions run where doses overlap, and are only analogues of those on a surface. The reaction was listed by rule, so the same pair may react faster in another way, and its molecules may never have been made. Each is taken as a monomer, though some, such as BH3 and many of Al's, dimerise. Formulas show which atoms are joined, and no multiple bonds.", "method": {"program": "PySCF 2.15.1, in Gaussian basis sets with density fitting. Elements beyond Kr have scalar-relativistic core potentials, and lighter ones no relativity.", "search": "The learned potential OrbMol-v2 searched each molecule's shapes, conformers and spins. It sought the path from random guesses with the bonds half made, and by drawing the free molecules together, and followed each saddle down on both sides. Isomers of one complex are taken to interconvert freely.", "structures": "The lowest few forms of each molecule and the lowest path's saddles were relaxed in ωB97X-D3(BJ), in def2-TZVP with def2-SVP on C and H. So were that path's intermediates, and the reactants' complex and the deepest one where the potential binds them by over 34 kJ/mol, in one whole spin. That functional also gave the harmonic vibrations (by finite differences), the dipoles, the Mayer bond orders and the Hirshfeld charges, whose free atoms are spherical, spin-restricted Hartree–Fock ones.", "energies": "Single points on those structures in def2-TZVPD, with no counterpoise correction. ωB97M-V is the main method, and each molecule has the spin that is lowest in it. Open shells are unrestricted, and so is a singlet saddle, pair's complex or molecule with a partly filled d shell, where ωB97X-D3(BJ) finds that lower. Those states were tested for stability only in that functional, from which the others start. The d⁰ molecules of Cr, Ru and Os were tested too, unless a doubt says otherwise, but are taken as open shells only where all four functionals prefer that by 8 kJ/mol or more, since exact exchange favours it. Other singlet molecules are restricted and untested. r²SCAN has no exact exchange, and usually puts barriers too low. Spin–orbit coupling is left out, but for the levels of free O, OH and halogen atoms, which are from separate first-order PBE0 runs in our DFT code.", "CCSD(T)": "On restricted Hartree–Fock orbitals with a frozen core, in def2-TZVPP, plus MP2's change on going to def2-QZVPP. It isn't extrapolated to a complete basis. Transition metals' outer s and p shells, and the d shells of Ga to Br and In to I, are correlated in these valence bases with no counterpoise correction, which overbinds their saddles and complexes (by up to 26 kJ/mol, or 39%, in a few tests in MP2).", "thermal_terms": "Ideal gases at 1 bar, of rigid rotors with unscaled harmonic vibrations, each in one conformer. The entropy of modes under about 100 cm⁻¹ is damped by Grimme's formula. All the methods share these terms.", "rates": "Transition-state theory from the free reactants over each saddle, with Eckart's tunnelling. That is in series with their meeting, as hard spheres 5 Å across, and with the products' parting, by detailed balance with such a meeting (or for a single product, with its falling apart at kT/h). They're forward rates, in the limit of high pressure, with any complex in a steady state. An error of 10 kJ/mol changes one eightfold at 300 °C. The shared entropies' error can be tenfold too, and isn't in the spread."}, "known_errors": ["Against measurements on small molecules, ωB97M-V missed three of our five marks. Its reaction enthalpies are off by 7 kJ/mol on average (8%) in 27 cases with no transition metal, which passed, and by 20 (24%) in 14 with one, which missed. Its 16 rates of abstraction are off threefold on average, which passed. Its 12 other rates are off twentyfold, and their changes between like cases by 106%, which missed. The worst are its only two of transition metals: Ti(NMe2)4 with NH3 is ten million times too slow, for no known reason, and Fe(CO)4 with H2, which changes spin, 20,000 times too fast. Its 20 activation energies are off by 7 kJ/mol (42%), which missed. In that order CCSD(T), which lacks that Ti case, is off by 6%, 16%, elevenfold, eightfold and 21%. Four more cases have no calculated rate. Nearly all the rates are of silanes and germanes, and none is of Mo, W, Ru, Rh or Ir, nor of an exchange between centres, a silylation, an addition to an oxo or a transfer of O.", "In 47 random cases with a rate, most of them small, a separate search from other random starts gave one over ten times higher in 1 (2%), by 300,000 times, and over ten times lower in 2.", "DFT refines only the potential's lowest saddle for a stage, unless that fails. "], "molecules": {"SnCl4": {"spin": "singlet", "reacting_bonds": ["Sn–Cl 2.28 Å, order 1.04"], "charges_e": ["Sn +0.56"], "dipole_D": 0.02, "symmetry_number": 12}, "SiF4": {"spin": "singlet", "reacting_bonds": ["Si–F 1.57 Å, order 1.20"], "charges_e": ["Si +0.69"], "dipole_D": 0.0, "symmetry_number": 12}, "SnCl3F": {"spin": "singlet", "reacting_bonds": ["Sn–F 1.89 Å, order 0.87"], "charges_e": ["Sn +0.65"], "dipole_D": 1.12, "symmetry_number": 3}, "SiClF3": {"spin": "singlet", "reacting_bonds": ["Si–Cl 2.00 Å, order 1.28"], "charges_e": ["Si +0.59"], "dipole_D": 0.63, "symmetry_number": 3}}, "reaction_enthalpy_at_298_K_kJ_mol": {"ωB97M-V": 84.1, "PW6B95-D3(BJ)": 86.7, "PBE0-D3(BJ)": 85.3, "r²SCAN-D4": 82.6, "CCSD(T)": 91.4, "range": "8.8 kJ/mol, 10% of their mean size", "signs": "agree"}, "of_which_zero_point_kJ_mol": -1.4, "reaction_entropy_at_298_K_J_mol_K": 25.8, "ωB97M-V_reaction_free_energy_at_1_bar_kJ_mol": {"100 °C": 74.4, "200 °C": 71.5, "300 °C": 68.7, "400 °C": 65.7}, "paths": [{"whole_spin": "singlet", "tries": 192, "path": "The lowest found. A lower one may exist.", "stages": [{"saddle_between": "the reactants' complex and the products' complex, by descents in DFT", "imaginary_mode_cm-1": "48i", "enthalpy_over_the_free_reactants_at_298_K_kJ_mol": {"ωB97M-V": 120.0, "PW6B95-D3(BJ)": 119.4, "PBE0-D3(BJ)": 122.7, "r²SCAN-D4": 114.2, "CCSD(T)": 137.2, "range": "23.0 kJ/mol, 19% of their mean size", "signs": "agree"}, "of_which_zero_point_kJ_mol": 1.6, "entropy_at_298_K_J_mol_K": -153.9, "parting": ["Sn–Cl 2.56 Å, order 0.54", "Si–F 1.86 Å, order 0.60"], "forming": ["Sn–F 2.08 Å, order 0.41", "Si–Cl 2.18 Å, order 0.82"], "charge_on_the_first_reactants_atoms_e": 0.2, "structure_Å": "Sn 0.00 0.00 0.00; Cl -0.28 2.23 0.31; Cl 2.40 0.10 -0.89; Cl 0.89 -1.02 1.84; Cl -1.97 -1.11 -0.21; F 0.09 -0.01 -2.08; Si 1.69 0.38 -2.93; F 1.04 1.78 -3.30; F 3.19 0.67 -3.39; F 1.39 -0.89 -3.83"}]}], "rates": {"°C": [100, 200, 300, 400], "log10_rate_constant_cm3_per_molecule_and_s": {"ωB97M-V": [-31.3, -27.7, -25.2, -23.5], "PW6B95-D3(BJ)": [-31.2, -27.6, -25.2, -23.5], "PBE0-D3(BJ)": [-31.7, -28.0, -25.5, -23.7], "r²SCAN-D4": [-30.5, -27.0, -24.7, -23.1], "CCSD(T)": [-33.7, -29.6, -26.8, -24.8], "range": [3.2, 2.6, 2.1, 1.7]}, "ωB97M-V_log10_chance_per_collision": [-21.7, -18.1, -15.7, -14.0], "ωB97M-V_limited_at_300_°C_by": "a saddle", "ωB97M-V_tunnelling_factor_at_the_highest_saddle": [1.0, 1.0, 1.0, 1.0]}, "run_times": ["search over shapes, conformers and spins, with the learned potential OrbMol-v2, 4 runs (5 atoms): 13 to 21 s each on 4 vCPUs (AMD EPYC, Intel Xeon).", "ωB97X-D3(BJ) relaxations and vibrations, and single points in four functionals, in PySCF, 4 runs (5 atoms): 58 to 148 s each on 8 vCPUs (AMD EPYC, Intel Xeon).", "search for a reaction's path, with the learned potential OrbMol-v2, 2 runs (10 atoms): 243 to 415 s each on 16 vCPUs (AMD EPYC).", "ωB97X-D3(BJ) saddle search and vibrations, and single points in four functionals, in PySCF (10 atoms): 4,943 s on 16 vCPUs (AMD EPYC).", "CCSD(T) in a triple-zeta basis, and MP2 in that and a quadruple-zeta one, in PySCF (10 atoms): 5,658 s on 32 vCPUs (AMD EPYC).", "CCSD(T) in a triple-zeta basis, and MP2 in that and a quadruple-zeta one, in PySCF, 4 runs (5 atoms): 86 to 310 s each on 8 vCPUs (AMD EPYC)."]}